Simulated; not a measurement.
{"formula": "TiPd2Au2", "space_group": "C2/m", "property": "Bader charges", "method": {"name": "r²SCAN, with Bader's analysis of the density", "program": "our DFT code", "known_error": "In our tests on over 100 crystals, our DFT code's and VASP's mean charges of an element differed by 0.01 e in the median, and by about 0.3 e at most, in perchlorates, where our DFT code's match a calculation with all the electrons."}, "notes": ["A Bader charge is not an oxidation state: in a salt it's usually smaller, and in an alloy it also counts how the atoms share the space.", "Our own script averages the atoms' charges, and gives any maximum of the density on a bond between two like atoms of a non-metal or metalloid to those atoms.", "Electrons between the atoms, as in an electride, count as an atom's unless the density has a maximum there.", "The values leave out spin–orbit coupling."], "values": {"mean_charges_e": {"Ti": 1.61, "Pd": -0.32, "Au": -0.49}, "mean_basin_volumes_Å3": {"Ti": 9.7, "Pd": 16.4, "Au": 18.5}}, "structure": {"cell": {"a": 8.945, "b": 3.88, "c": 6.342, "beta": 133.84}, "sites": [["Ti", "2a", 0, 0, 0], ["Pd", "4i", 0.4002, 0, 0.1893], ["Au", "4i", 0.2019, 0, 0.6051]], "relaxed_in": "r²SCAN", "starting_structure": "a guess, made by putting other elements into another crystal's structure, and relaxing or resizing it with learned potentials"}, "ground_state": {"method": "r²SCAN", "program": "our DFT code", "energy_above_hull_meV_per_atom": 0, "magnetic_order": "none"}, "run_times": {"this_property": ["Our DFT code, r²SCAN single point with Bader charges (5 atoms, 1,215 k-points): 34 s on 4 vCPUs (AMD EPYC)."]}}